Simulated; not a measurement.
{"material": "P6₃mc GaN(0001)A on P6₃/mmc WS₂(0001)", "family": "junctions of semiconductors and insulators", "design": {"substrate": "WS2", "film": "GaN", "fit": 1}, "method": "One abrupt interface between two stoichiometric slabs in vacuum, at 0 K, with the film strained to the substrate. Indices are on the axes of each space group's standard setting. Each crystal was relaxed beforehand in r²SCAN+rVV10 in VASP. The learned potential PET-MAD ranked its faces and endings, and with D3 chose the arrangement, and but for magnetic metals and some other magnets set the film's thinning and inner displacements and each slab's far face, which DFT holds as they are. r²SCAN+rVV10 in our DFT code (PAW, 480 eV, dipole correction) relaxed up to 6 Å on each side of the interface, and the same atoms of each slab alone, for up to three pairs of endings. The values are those of the pair whose joined cell has the lowest energy in that DFT, once their unlike far faces are allowed for. The joined cells have the same atoms, and what one far face costs more than another is taken from single points of the same method, on slabs as wide as one repeat of the ending, which have those far faces, as the potential relaxed them, under the same top. Band edges are those of the unstrained bulk crystals in HSE06, plus any spin–orbit shift, lined up by the atoms' potentials in each slab's middle, and followed to the interface along any field there. The spin–orbit shifts of WS₂ and GaN are from r²SCAN in VASP.", "check_against_measurements": {"summary": "The valence offsets were compared with published measurements on 103 pairs, whatever face was measured, and the conduction offsets on 40, many of them derived from measured gaps. They were 0.91 and 0.93 eV off (root mean square). Half of the valence offsets were within 0.38 eV, but 19 missed by over 1 eV, and the worst by 3.9 eV. Sorted afterwards, those with a face that is said to be made neutral by a partly filled plane, or with a warning of a field, did no better than predicting no change, and those with a gap of over 6 eV were about 1.2 eV off. The work and the dipole are unchecked. About a fifth of the library was added after this comparison: most of its magnets, ordered alloys and semimetals, every crystal of over 24 atoms, and those with Pr, Nd or a noble gas.", "properties": {"valence offset": {"bar": "missed, with a mean error in a change of 0.92 eV, against a bar of 0.35 and 1.76 for predicting no change", "least_change_taken_as_resolved": "0.95 eV"}, "conduction offset": {"bar": "missed, with a mean error in a change of 0.70 eV, against a bar of 0.35 and 1.42 for predicting no change", "least_change_taken_as_resolved": "0.95 eV"}}}, "warnings": ["Nothing tests how far the two crystals would react in time, or whether this interface could be grown. Other faces, endings or oxygen contents can give very different values."], "caution": "Some of these results are doubtful; see the notes after them.", "substrate": {"formula": "WS2", "space_group": "P6_3/mmc", "lattice_lengths_A": [3.167, 3.167, 12.419], "face": "(0001)", "cells_in_the_ending": 1, "outer_planes_before_relaxing": "S, W at 1.6 Å", "on_the_relaxed_bare_face": "each element's outermost atom lies at a depth of 0.0 Å for S and 1.6 Å for W", "hse06_gap_eV": 1.5, "r2scan_rvv10_gap_without_spin_orbit_coupling_eV": 1.11, "spin_orbit_coupling_included": true, "bare_ionisation_energy_eV": 5.45, "bare_electron_affinity_eV": 3.96}, "film": {"formula": "GaN", "space_group": "P6_3mc", "lattice_lengths_A": [3.182, 3.182, 5.183], "face": "(0001)A", "cells_in_the_ending": 4, "outer_planes_before_relaxing": "Ga₃, N₄ at 0.6 Å, Ga₄ at 2.6 Å", "on_the_relaxed_bare_face": "each element's outermost atom lies at a depth of 0.0 Å for Ga and 0.3 Å for N", "note": "The lattice lengths are the unstrained crystal's, and the bare levels the strained film's.", "hse06_gap_eV": 3.2, "r2scan_rvv10_gap_without_spin_orbit_coupling_eV": 2.32, "spin_orbit_coupling_included": true, "bare_ionisation_energy_eV": 5.56, "bare_electron_affinity_eV": 2.36}, "fit": "4 cells of GaN(0001)A on 4 of WS₂(0001), with [1-210] along [11-20], in 34.8 Å² and 120 atoms; the film is strained by −0.5% and −0.5% in the plane and +0.3% along its normal", "values": {"valence_offset_eV": -0.32, "conduction_offset_eV": 1.38, "work_of_separation_J_per_m2": 0.66, "shortest_distance_across_A": 2.65, "interface_dipole_eV": -0.22, "alignment": "straddling (type I), with the lower conduction edge in WS₂ and the higher valence edge in WS₂"}, "standard_errors": {"valence_offset_eV": 0.09, "conduction_offset_eV": 0.09, "interface_dipole_eV": 0.09}, "definitions": {"valence_offset_eV": "The film's valence edge less the substrate's.", "conduction_offset_eV": "The film's conduction edge less the substrate's.", "work_of_separation_J_per_m2": "The energy to part the interface into two relaxed slabs, with the film still strained.", "shortest_distance_across_A": "The shortest distance between an atom of the substrate and one of the film.", "interface_dipole_eV": "How far joining raises the film's levels against the substrate's, from where a common vacuum level puts them.", "standard_errors": "Rough allowances for tied endings, a field in a slab, charge in r²SCAN's bands or a semimetal's gap on the k-mesh. They aren't statistical, and leave out the method's own error."}, "search": ["the learned potential PET-MAD, with D3's dispersion, relaxed 32 placings of 2 pairs of endings, and has a work of separation of 0.90 J/m² for this one", "WS₂ ends, before relaxing and in one cell of its face, in S, W at 1.6 Å", "GaN(0001)A is made neutral by a partly filled outer plane, and ends, before relaxing and in 4 cells of its face, in Ga₃, N₄ at 0.6 Å, Ga₄ at 2.6 Å"], "other_endings": ["in the same DFT with GaN ending in N, Ga₄ at 2.0 Å, N₄ at 2.6 Å, which ranks 0.16 J/m² behind: valence offset −1.80 eV, conduction offset −0.10 eV, dipole +0.33 eV and work of separation 0.37 J/m², with a bare ionisation energy of 7.58 eV for GaN and N–S nearest across (its joined cell's furthest atom, of N, moved 1.94 Å; less sure, for a field in a slab, next to no gap in the joined cell, states deep in a bare slab's gap, a rearranged joined cell and a rearranged bare slab)"], "bonding": "shortest distance across 2.65 Å (Ga–S, the film's atom first); contacts within 1.17 times their covalent radii and 0.7 Å of both atoms' shortest: Ga–S 2.9 per nm² at 2.65 Å", "structure": {"cell_A": [[6.335, 0.0, 0.0], [-3.167, 5.486, 0.0], [0.0, 0.0, 60.48]], "symbols": "S W S S W S S W S S W S S W S S W S S W S S W S S W S S W S S W S S W S S W S S W S S W S S W S Ga N N N N Ga Ga Ga Ga N N N N Ga Ga Ga Ga N N N N Ga Ga Ga Ga N N N N Ga Ga Ga Ga N N N N Ga Ga Ga Ga N N N N Ga Ga Ga Ga N N N N Ga Ga Ga Ga N N N N Ga Ga Ga Ga N N N N Ga Ga Ga", "substrate_atoms": 48, "positions_from_the_learned_potential_A": [[1.58, 0.91, 6.56], [-0.0, 1.83, 8.12], [1.58, 0.91, 9.68], [-0.0, 1.83, 12.73], [1.58, 0.91, 14.29], [-0.0, 1.83, 15.86], [1.58, 0.91, 18.94], [-0.0, 1.83, 20.5], [1.58, 0.91, 22.07], [0.01, 1.83, 25.12], [1.61, 0.93, 26.69], [0.01, 1.83, 28.23], [0.0, 3.66, 6.56], [-1.58, 4.57, 8.12], [0.0, 3.66, 9.68], [-1.58, 4.57, 12.73], [-0.0, 3.66, 14.29], [-1.58, 4.57, 15.86], [-0.0, 3.66, 18.94], [-1.58, 4.57, 20.5], [-0.0, 3.66, 22.07], [-1.57, 4.58, 25.12], [0.01, 3.66, 26.69], [-1.58, 4.58, 28.23], [4.75, 0.91, 6.56], [3.17, 1.83, 8.12], [4.75, 0.91, 9.68], [3.17, 1.83, 12.73], [4.75, 0.91, 14.29], [3.17, 1.83, 15.86], [4.75, 0.91, 18.94], [3.17, 1.83, 20.5], [4.75, 0.91, 22.07], [3.18, 1.83, 25.11], [4.75, 0.93, 26.69], [3.18, 1.83, 28.26], [3.17, 3.66, 6.56], [1.58, 4.57, 8.12], [3.17, 3.66, 9.68], [1.58, 4.57, 12.73], [3.17, 3.66, 14.29], [1.58, 4.57, 15.86], [3.17, 3.66, 18.94], [1.58, 4.57, 20.5], [3.17, 3.66, 22.07], [1.59, 4.57, 25.12], [3.18, 3.65, 26.69], [1.6, 4.58, 28.23], [3.19, 0.02, 53.92], [-1.57, 2.75, 51.85], [3.18, 0.01, 51.99], [0.01, 0.01, 51.85], [1.59, 2.75, 51.85], [3.18, 1.86, 51.39], [-1.6, 4.56, 51.4], [1.62, 4.56, 51.39], [0.01, 1.83, 51.45], [3.18, 1.83, 49.39], [-1.56, 4.58, 49.39], [1.59, 4.58, 49.39], [0.01, 1.84, 49.38], [-1.57, 2.75, 48.81], [3.18, 0.01, 48.78], [0.01, 0.01, 48.81], [1.59, 2.75, 48.8], [-1.57, 2.75, 46.82], [3.18, 0.01, 46.82], [0.01, 0.01, 46.82], [1.59, 2.75, 46.82], [3.18, 1.84, 46.18], [-1.57, 4.58, 46.18], [1.59, 4.58, 46.18], [0.01, 1.84, 46.18], [3.18, 1.84, 44.22], [-1.57, 4.58, 44.22], [1.59, 4.58, 44.22], [0.01, 1.84, 44.22], [-1.57, 2.75, 43.58], [3.18, 0.01, 43.58], [0.01, 0.01, 43.58], [1.59, 2.75, 43.58], [-1.57, 2.75, 41.63], [3.18, 0.01, 41.63], [0.01, 0.01, 41.63], [1.59, 2.75, 41.63], [3.18, 1.84, 40.98], [-1.57, 4.58, 40.98], [1.59, 4.58, 40.98], [0.01, 1.84, 40.98], [3.18, 1.84, 39.03], [-1.57, 4.58, 39.03], [1.59, 4.58, 39.03], [0.01, 1.84, 39.03], [-1.57, 2.75, 38.38], [3.18, 0.01, 38.38], [0.01, 0.01, 38.38], [1.59, 2.75, 38.38], [-1.57, 2.75, 36.43], [3.18, 0.01, 36.43], [0.01, 0.01, 36.43], [1.59, 2.75, 36.43], [3.18, 1.84, 35.78], [-1.57, 4.58, 35.78], [1.59, 4.58, 35.78], [0.01, 1.84, 35.78], [3.17, 1.83, 33.86], [-1.57, 4.57, 33.84], [1.59, 4.57, 33.84], [0.01, 1.84, 33.84], [4.74, 2.73, 33.16], [3.18, 0.03, 33.16], [0.01, 0.0, 33.25], [1.62, 2.73, 33.16], [-1.57, 2.75, 31.24], [0.01, 5.48, 31.24], [0.01, 0.0, 31.23], [1.58, 2.75, 31.24], [-1.54, 4.56, 30.82], [1.56, 4.56, 30.82], [0.01, 1.87, 30.82]], "relaxed_positions_A": [[1.58, 0.91, 6.56], [-0.0, 1.83, 8.12], [1.58, 0.91, 9.68], [0.0, 1.83, 12.73], [1.58, 0.91, 14.29], [0.0, 1.83, 15.86], [1.58, 0.91, 18.94], [0.0, 1.83, 20.5], [1.58, 0.91, 22.07], [0.01, 1.83, 25.14], [1.62, 0.93, 26.7], [0.01, 1.82, 28.24], [0.0, 3.66, 6.56], [-1.58, 4.57, 8.12], [0.0, 3.66, 9.68], [-1.58, 4.57, 12.73], [0.0, 3.66, 14.29], [-1.58, 4.57, 15.86], [0.0, 3.66, 18.94], [-1.58, 4.57, 20.5], [0.0, 3.66, 22.07], [-1.58, 4.58, 25.14], [0.01, 3.66, 26.7], [-1.58, 4.58, 28.24], [4.75, 0.91, 6.56], [3.17, 1.83, 8.12], [4.75, 0.91, 9.68], [3.17, 1.83, 12.73], [4.75, 0.91, 14.29], [3.17, 1.83, 15.86], [4.75, 0.91, 18.94], [3.17, 1.83, 20.5], [4.75, 0.91, 22.07], [3.17, 1.83, 25.12], [4.73, 0.93, 26.7], [3.17, 1.83, 28.3], [3.17, 3.66, 6.56], [1.58, 4.57, 8.12], [3.17, 3.66, 9.68], [1.58, 4.57, 12.73], [3.17, 3.66, 14.29], [1.58, 4.57, 15.86], [3.17, 3.66, 18.94], [1.58, 4.57, 20.5], [3.17, 3.66, 22.07], [1.59, 4.58, 25.14], [3.18, 3.63, 26.7], [1.6, 4.58, 28.24], [3.19, 0.02, 53.94], [-1.57, 2.74, 51.87], [3.18, 0.0, 52.01], [0.01, 0.0, 51.87], [1.59, 2.74, 51.87], [3.18, 1.86, 51.41], [-1.6, 4.56, 51.42], [1.62, 4.56, 51.41], [0.01, 1.83, 51.47], [3.18, 1.82, 49.41], [-1.57, 4.58, 49.41], [1.59, 4.58, 49.41], [0.01, 1.83, 49.4], [-1.57, 2.75, 48.83], [3.18, 0.0, 48.8], [0.01, 0.01, 48.83], [1.59, 2.75, 48.83], [-1.57, 2.75, 46.84], [3.18, 0.0, 46.84], [0.01, 0.0, 46.84], [1.59, 2.75, 46.84], [3.18, 1.83, 46.2], [-1.57, 4.58, 46.2], [1.59, 4.58, 46.2], [0.01, 1.83, 46.2], [3.18, 1.83, 44.24], [-1.57, 4.58, 44.24], [1.59, 4.58, 44.24], [0.01, 1.83, 44.24], [-1.57, 2.75, 43.6], [3.18, 0.0, 43.6], [0.01, 0.0, 43.6], [1.59, 2.75, 43.6], [-1.57, 2.75, 41.65], [3.18, 0.0, 41.65], [0.01, 0.0, 41.65], [1.59, 2.75, 41.65], [3.18, 1.83, 41.0], [-1.57, 4.58, 41.0], [1.59, 4.58, 41.0], [0.01, 1.83, 41.0], [3.18, 1.83, 39.05], [-1.57, 4.58, 39.05], [1.59, 4.58, 39.05], [0.01, 1.83, 39.05], [-1.57, 2.75, 38.4], [3.18, 0.0, 38.4], [0.01, 0.0, 38.4], [1.59, 2.75, 38.4], [-1.57, 2.75, 36.45], [3.18, 0.0, 36.45], [0.01, 0.0, 36.45], [1.59, 2.75, 36.45], [3.18, 1.83, 35.8], [-1.57, 4.58, 35.8], [1.59, 4.58, 35.8], [0.01, 1.83, 35.8], [3.18, 1.83, 33.87], [-1.57, 4.57, 33.84], [1.59, 4.57, 33.84], [0.01, 1.84, 33.84], [4.73, 2.73, 33.18], [3.18, 0.04, 33.18], [0.01, 0.0, 33.28], [1.62, 2.73, 33.17], [-1.58, 2.74, 31.24], [0.01, 5.5, 31.24], [0.01, 0.0, 31.25], [1.6, 2.74, 31.24], [-1.54, 4.56, 30.9], [1.56, 4.55, 30.9], [0.01, 1.88, 30.9]], "largest_force_eV_per_A": 0.013}, "notes_on_the_results": {"warnings": ["The slab of GaN carries a field, by which its levels are put 0.63 eV lower at the interface than in its middle. The values are less sure for that.", "Alone, the slab of GaN has states deep in its gap, as a face that isn't fully reconstructed does. Its bare levels, the dipole and the work may therefore be far from a real surface's, and so may the line-up where the crystals hardly bond.", "The joined cell has next to no gap in r²SCAN, so the offsets depend on how the states there are filled.", "Alone, the slab of WS₂ has rearranged, moving an atom of S by 1.8 Å. Its bare levels are that slab's, and the work is measured against it.", "The comparison with measurements ranked the pairs of endings by their works of separation less the learned potential's costs of cutting their faces, and wasn't repeated with this ranking."]}, "run_times": ["structure search with the learned potential PET-MAD and D3 (120 atoms): 320 s on 16 vCPUs (AMD EPYC).", "r²SCAN+rVV10 potentials and edges of a bulk crystal in our DFT code, 2 runs (4 to 6 atoms): 6 to 7 s each on 16 vCPUs (AMD EPYC, Intel Xeon).", "HSE06 band edges of a bulk crystal in our DFT code, 2 runs (4 to 6 atoms): 9 to 10 s each on 16 vCPUs (AMD EPYC, Intel Xeon).", "r²SCAN+rVV10 relaxation of a slab in our DFT code, 5 runs (48 to 120 atoms): 70 to 1,379 s each on 16 vCPUs (AMD EPYC, Intel Xeon).", "r²SCAN+rVV10 single point of a slab in our DFT code, 5 runs (48 to 120 atoms): 30 to 205 s each on 16 vCPUs (AMD EPYC).", "r²SCAN+rVV10 single points of two or three slabs that differ in their far faces, for the ranking, in our DFT code (72 to 88 atoms): 314 s on 16 vCPUs (Intel Xeon).", "HSE06 band edges of WS₂, at listed points and over the zone, in our DFT code (6 atoms): 9 s on 16 vCPUs (AMD EPYC).", "HSE06 band edges of GaN, at listed points and over the zone, in our DFT code (4 atoms): 8 s on 16 vCPUs (AMD EPYC)."]}